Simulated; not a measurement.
{"subject": "Segregation of Th to the Σ9 (114)[1-10] symmetric tilt boundary of Ir (fcc)", "series": ["Guests at the Σ9 (114)[1-10] symmetric tilt boundary of Ir (fcc), in which the guest changes", "Th at the grain boundaries of Ir (fcc), in which the boundary changes", "Th at the Σ9 (114)[1-10] symmetric tilt boundary of fcc metals, in which the host changes"], "method": "Plane-wave PAW r²SCAN, at a cutoff of 570 eV, with no spin–orbit coupling, zero-point energy or entropy. The periodic cell has 200 sites and one guest for every 1.25 nm² of the boundary, 10.9 Å from its images. Its size is fixed, and its second boundary, whose atoms are held, is 11.6 Å away. The learned potential PET-MAD proposed forms at the boundary from 31 starts. r²SCAN relaxed 7 of those forms, mostly the likeliest to be lowest. The perfect crystal, in a cell of 108 sites, was searched likewise. The starts had the guest both on sites and in holes, and an atom that it replaces goes to the perfect crystal. A guest beside a vacancy wasn't tried, and a large one may lie lower there. Relaxations ran to 0.015 eV/Å, looser than the program's default, on 4 k-points with a Gaussian smearing of 0.25 eV. Each energy is a single point on 21 k-points, at a smearing of 0.15 eV, with a search for lower electronic states, extrapolated to no smearing. In those the program solves a few k-points and interpolates to the rest, which isn't its default, and the search's trials take a coarser mesh. The other cells' meshes are about as dense. The other methods are such single points on r²SCAN's lowest structures, scaled to their own volume of Ir: PBEsol (330 eV, lengths × 0.9959) and RPBE (330 eV, lengths × 1.011). Neighbours are an element's atoms up to 1.25 times as far as its nearest. A segregation energy is a form's energy less that of the guest's lowest form in the perfect crystal, so a negative one means that the boundary binds it. Whether the guest would dissolve or precipitate isn't tested.", "known_errors": "In our tests on 14 cases in metals, twice the area moved the lowest segregation energy by 0.04 eV on average (6% of the mean size, and at most 0.20 eV), and the change in the work of separation by 0.05 eV on average (5% of the mean size, and at most 0.39 eV). Harder searches on other potentials found a form over 0.05 eV lower, in the bulk or at the boundary, in none of 40 random cases, and on the faces in 1 of 40.", "lab_check": "This sort missed its lab check, of segregation energies in metals. Differences between guests' enthalpies in one metal were off by 0.43 eV, or 139% of their measured size. The median of three of our higher-energy boundaries stood for a polycrystal. Ours is the lowest site's energy at 0 K, while a measurement is made hot, and averages over many sites.", "clean_boundary": {"method": "r²SCAN", "crystal": "fcc", "sigma": 9, "disorientation_deg": 38.94, "energy_J_m2": 1.63, "excess_volume_A": 0.31, "work_of_separation_J_m2": 4.76, "roomiest_hole_radius_A": 2.07, "roomiest_hole_radius_in_the_bulk_A": 1.92, "repeat_in_coincidence_cells": 1, "found_by": "A search of 18,417 trials on interatomic potentials, ranked by the learned PET-MAD, varied the grains' slide, the boundary's number of atoms and its repeat, at the crystal's composition. r²SCAN relaxed the lowest candidates, and this is the lowest of those that ended soundly, or the simplest that ties with it. Another form lies within 3% of its energy."}, "in_the_perfect_crystal": [{"form": "in place of Ir", "r²SCAN": {"site_without_the_guest": {"neighbours": "12 Ir at a mean 2.72 Å", "Voronoi_volume_A3": 14.2}, "guest_to_neighbours_A": {"Ir": [2.81, 2.81, 2.81, 2.81, 2.81, 2.81, 2.81, 2.81, 2.81, 2.81, 2.81, 2.81]}, "guest_Voronoi_volume_A3": 15.7, "largest_move_of_the_host_A": 0.09, "guest_Bader_charge_e": 1.69}}], "at_the_boundary": [{"form": "in place of Ir, 2.2 Å from the plane (the roomiest site)", "such_places_per_nm2": 3.19, "r²SCAN": {"site_without_the_guest": {"neighbours": "11 Ir at a mean 2.76 Å", "Voronoi_volume_A3": 15.8}, "guest_off_that_site_A": 0.42, "guest_to_neighbours_A": {"Ir": [2.78, 2.82, 2.85, 2.85, 2.94, 2.94, 3.0, 3.02, 3.02, 3.11, 3.11, 3.22, 3.22]}, "guest_Voronoi_volume_A3": 18.3, "largest_move_of_the_host_A": 0.37, "guest_Bader_charge_e": 1.87, "segregation_energy_eV": -3.5}}, {"form": "in place of Ir, 0.8 Å from the plane", "such_places_per_nm2": 3.19, "r²SCAN": {"site_without_the_guest": {"neighbours": "11 Ir at a mean 2.76 Å", "Voronoi_volume_A3": 15.6}, "guest_to_neighbours_A": {"Ir": [2.83, 2.83, 2.87, 2.87, 2.89, 2.89, 2.94, 2.97, 2.99, 3.11, 3.11]}, "guest_Voronoi_volume_A3": 18.7, "largest_move_of_the_host_A": 0.38, "guest_Bader_charge_e": 1.82, "segregation_energy_eV": -3.19}}, {"form": "in place of Ir, 0.9 Å from the plane", "such_places_per_nm2": 3.19, "r²SCAN": {"site_without_the_guest": {"neighbours": "10 Ir at a mean 2.71 Å", "Voronoi_volume_A3": 15.4}, "guest_off_that_site_A": 0.39, "guest_to_neighbours_A": {"Ir": [2.77, 2.79, 2.87, 2.87, 2.87, 2.87, 2.93, 2.93, 3.11, 3.11, 3.13, 3.13]}, "guest_Voronoi_volume_A3": 18.0, "largest_move_of_the_host_A": 0.33, "guest_Bader_charge_e": 1.81, "segregation_energy_eV": -2.85}}, {"form": "in place of Ir, 1.8 Å from the plane", "such_places_per_nm2": 3.19, "r²SCAN": {"site_without_the_guest": {"neighbours": "12 Ir at a mean 2.79 Å", "Voronoi_volume_A3": 15.4}, "guest_to_neighbours_A": {"Ir": [2.79, 2.86, 2.86, 2.88, 2.88, 2.9, 2.9, 2.99, 2.99, 3.09, 3.1, 3.1]}, "guest_Voronoi_volume_A3": 18.1, "largest_move_of_the_host_A": 0.33, "guest_Bader_charge_e": 1.81, "segregation_energy_eV": -2.56}}, {"form": "in place of Ir, 0.6 Å from the plane", "such_places_per_nm2": 3.19, "r²SCAN": {"site_without_the_guest": {"neighbours": "13 Ir at a mean 2.85 Å", "Voronoi_volume_A3": 15.4}, "guest_to_neighbours_A": {"Ir": [2.83, 2.83, 2.83, 2.83, 2.86, 2.86, 2.95, 2.95, 2.96, 2.96, 3.12, 3.2, 3.2]}, "guest_Voronoi_volume_A3": 17.5, "largest_move_of_the_host_A": 0.27, "guest_Bader_charge_e": 1.77, "segregation_energy_eV": -2.34}}, {"form": "in place of Ir, 2.9 Å from the plane", "such_places_per_nm2": 3.19, "r²SCAN": {"site_without_the_guest": {"neighbours": "12 Ir at a mean 2.75 Å", "Voronoi_volume_A3": 14.7}, "guest_off_that_site_A": 0.34, "guest_to_neighbours_A": {"Ir": [2.82, 2.82, 2.84, 2.85, 2.91, 2.92, 2.92, 2.92, 2.92, 3.0, 3.05, 3.06, 3.22]}, "guest_Voronoi_volume_A3": 17.4, "largest_move_of_the_host_A": 0.57, "guest_Bader_charge_e": 1.8, "segregation_energy_eV": -1.99}}, {"form": "in place of Ir, 3.7 Å from the plane (the tightest site)", "such_places_per_nm2": 3.19, "r²SCAN": {"site_without_the_guest": {"neighbours": "12 Ir at a mean 2.71 Å", "Voronoi_volume_A3": 14.1}, "guest_off_that_site_A": 0.35, "guest_to_neighbours_A": {"Ir": [2.64, 2.79, 2.79, 2.85, 2.85, 2.91, 2.91, 2.93, 2.93, 2.97, 3.11, 3.11]}, "guest_Voronoi_volume_A3": 17.1, "largest_move_of_the_host_A": 0.67, "guest_Bader_charge_e": 1.73, "segregation_energy_eV": -0.48}}], "lowest_form": {"segregation_energy_eV": {"r²SCAN": -3.5, "PBEsol": -3.56, "RPBE": -3.24}, "agreement": "The methods agree on the sign. In r²SCAN, PBEsol and RPBE the boundary binds the guest. They span 0.32 eV, or 9% of the largest."}, "cohesion": {"method": "The cell is parted at the weakest cut that was found for the clean boundary (others may be as weak) by 13 Å of vacuum, with a dipole correction, and relaxed. The change in the work of separation is the guest's energy on the faces less that in its lowest form at the boundary (Rice and Wang's measure), so a positive one strengthens it and a negative one embrittles it. This is ideal brittle parting, with no plasticity, and it matters only as far as the guest gathers there. r²SCAN relaxed 5 of the potential's forms on the faces.", "lab_check": "This sort passed its lab check, of the sign of a guest's effect on cohesion in metals. Most of those measurements are loose, and the size of the change is unchecked.", "doubts": ["Some of these results are doubtful; see the notes after them."], "with_the_guest_in_its_lowest_form_on_or_just_under_either_face": {"form": "added, in the outermost plane of a face", "r²SCAN": {"guest_to_neighbours_A": {"Ir": [2.78, 2.78, 2.9, 2.92, 2.93]}, "largest_move_of_the_host_A": 0.12, "guest_Bader_charge_e": 1.82, "change_in_work_function_eV": -0.89, "segregation_energy_eV": -5.26}, "change_in_work_of_separation_eV_per_guest": {"r²SCAN": -1.75, "PBEsol": -1.53, "RPBE": -1.28}, "at_this_coverage": {"r²SCAN": {"J_m2": -0.22, "percent_of_the_clean_work": -4.7}}, "agreement": "The methods agree on the sign. In r²SCAN, PBEsol and RPBE it lowers the work of separation of the boundary. They span 0.47 eV, or 27% of the largest."}, "with_the_guest_left_where_that_cut_finds_it": {"form": "in place of Ir, 1.1 Å beneath the outermost plane of a face, though open to the vacuum", "r²SCAN": {"site_without_the_guest": {"neighbours": "10 Ir at a mean 2.75 Å"}, "guest_off_that_site_A": 1.27, "guest_to_neighbours_A": {"Ir": [2.66, 2.81, 2.82, 3.03, 3.03, 3.32, 3.33]}, "largest_move_of_the_host_A": 0.15, "guest_Bader_charge_e": 1.91, "change_in_work_function_eV": -0.31, "segregation_energy_eV": -4.83}, "change_in_work_of_separation_eV_per_guest": {"r²SCAN": -1.32, "PBEsol": -1.03, "RPBE": -0.91}, "at_this_coverage": {"r²SCAN": {"J_m2": -0.17, "percent_of_the_clean_work": -3.5}}, "agreement": "The methods agree on the sign. In r²SCAN, PBEsol and RPBE it lowers the work of this parting, which isn't the easiest. They span 0.41 eV, or 31% of the largest."}, "notes_on_the_results": {"doubts": ["The parted cell's thin grains or its second boundary changed as it relaxed. "]}}, "structure": {"about": "The lowest form at the boundary, relaxed in r²SCAN, in Å, from the guest outwards. The boundary is normal to z.", "cell": [[10.875, 0.0, 0.0], [5.438, 11.535, 0.0], [0.0, 0.0, 23.283]], "atoms": "Th 0.00 0.00 0.00; Ir 0.00 2.78 0.19; Ir 0.00 -0.58 2.76; Ir 2.81 -0.11 -0.44; Ir -2.82 -0.11 -0.43; Ir -1.42 -2.33 1.09; Ir 1.41 -2.34 1.10; Ir 0.00 -2.69 -1.32; Ir 1.37 1.83 -1.98; Ir -1.37 1.83 -1.98; Ir 1.36 -0.73 -2.70; Ir -1.36 -0.73 -2.70; Ir 1.34 1.82 2.29; Ir -1.35 1.82 2.29; Ir 2.71 2.57 0.18; Ir -2.71 2.57 0.18; Ir 2.71 -0.46 2.57; Ir -2.72 -0.46 2.57; Ir 2.70 -2.66 -1.32; Ir -2.70 -2.66 -1.32; Ir 0.00 1.18 -4.20; Ir 4.09 -2.07 0.94; Ir -4.09 -2.07 0.95; Ir 0.00 1.62 4.51; Ir 1.38 4.44 -1.24; Ir -1.38 4.44 -1.24; Ir -1.37 -2.72 3.75; Ir 1.37 -2.72 3.76; Ir 4.07 1.76 -1.94; Ir -4.08 1.76 -1.94; Ir 1.37 -4.68 -0.10; Ir -1.38 -4.68 -0.10; Ir 4.07 -0.75 -2.73; Ir -4.08 -0.75 -2.73; Ir 4.06 1.85 2.29; Ir -4.07 1.84 2.29; Ir 0.00 3.72 -3.39; Ir 1.35 -3.25 -3.64; Ir -1.35 -3.26 -3.64; Ir 1.37 4.73 1.35; Ir -1.38 4.73 1.35; Ir 0.00 -4.59 2.27; Ir 0.00 -1.33 -4.96; Ir 2.71 1.18 -4.22; Ir -2.72 1.18 -4.22; Ir 0.00 4.08 3.47; Ir 0.00 -0.91 5.32; Ir -5.44 -0.09 -0.35; Ir 2.71 1.62 4.50; Ir -2.72 1.62 4.50; Ir 2.73 3.73 -3.41; Ir -2.74 3.73 -3.41; Ir 0.00 -5.24 -2.41; Ir 2.73 -1.34 -4.99; Ir -2.73 -1.34 -4.99; Ir 2.71 -4.71 2.35; Ir -2.72 -4.71 2.35; Ir 2.72 -0.91 5.21; Ir -2.73 -0.91 5.21; Ir 5.43 2.57 0.18; Ir -5.44 -0.44 2.56; Ir 2.72 4.10 3.49; Ir -2.73 4.10 3.49; Ir 4.08 -2.68 3.65; Ir -4.09 -2.68 3.65; Ir 4.08 4.39 -1.22; Ir -4.08 -4.60 -0.06; Ir -5.44 -2.66 -1.34; Ir 2.70 -5.18 -2.39; Ir -2.71 -5.18 -2.39; Ir 4.08 4.68 1.35; Ir -4.07 -3.26 -3.64; Ir 1.36 3.09 -5.67; Ir -1.36 3.09 -5.67; Ir 1.35 0.53 -6.46; Ir -1.36 0.53 -6.46; Ir 1.36 3.56 5.74; Ir -1.36 3.56 5.74; Ir 1.36 0.97 6.70; Ir -1.37 0.97 6.70; Ir 0.00 -3.49 6.01; Ir 5.44 1.18 -4.22; Ir 0.00 -3.94 -5.89; Ir 5.43 1.62 4.51; Ir 1.35 -5.39 4.66; Ir -1.36 -5.39 4.66; Ir 5.43 3.70 -3.40; Ir 2.72 -3.48 6.00; Ir -2.73 -3.48 6.00; Ir 1.35 5.66 -4.67; Ir -1.36 5.66 -4.67; Ir -5.44 -1.34 -4.97; Ir -5.44 -4.65 2.31; Ir 1.35 -2.02 -7.13; Ir -1.36 -2.02 -7.13; Ir -5.44 -0.90 5.20; Ir 2.71 -3.95 -5.89; Ir -2.72 -3.95 -5.89; Ir 5.44 4.08 3.49; Ir 4.08 3.08 -5.68; Ir 4.08 0.54 -6.46; Ir -4.09 0.53 -6.46; Ir 1.37 -1.57 7.46; Ir -1.37 -1.57 7.46; Ir -5.44 -5.18 -2.39; Ir 4.07 3.56 5.75; Ir 4.08 0.97 6.69; Ir -4.08 0.97 6.69; Ir 6.79 4.39 -1.22; Ir -4.09 -5.39 4.65; Ir -6.80 -4.60 -0.06; Ir 6.79 4.68 1.35; Ir -6.81 -3.26 -3.64; Ir 0.00 2.30 -8.06; Ir 4.07 5.65 -4.67; Ir 4.07 -2.03 -7.13; Ir -4.08 -2.02 -7.13; Ir 0.00 2.90 8.01; Ir 0.00 4.99 -6.98; Ir 4.08 -1.57 7.43; Ir -4.08 -1.57 7.43; Ir -5.44 -3.48 5.98; Ir 2.72 2.30 -8.06; Ir -2.72 2.30 -8.06; Ir 0.00 5.49 6.98; Ir -5.44 -3.95 -5.89; Ir 2.72 2.90 8.01; Ir -2.72 2.90 8.01; Ir 0.00 0.37 8.94; Ir 2.71 5.00 -6.98; Ir -2.72 5.00 -6.98; Ir 1.36 0.03 -9.07; Ir -1.36 0.03 -9.07; Ir 2.71 5.49 6.98; Ir -2.72 5.49 6.98; Ir 1.36 -4.11 8.27; Ir -1.37 -4.11 8.27; Ir 2.72 0.37 8.94; Ir -2.73 0.37 8.94; Ir 6.79 3.08 -5.68; Ir 1.36 -4.49 -8.15; Ir -1.36 -4.49 -8.15; Ir 6.79 3.56 5.75; Ir 0.00 -2.27 -9.34; Ir -6.79 -5.39 4.65; Ir 0.00 -2.15 9.70; Ir 4.07 0.03 -9.07; Ir -4.08 0.03 -9.07; Ir 2.72 -2.27 -9.34; Ir -2.72 -2.27 -9.34; Ir 5.43 2.30 -8.06; Ir 6.80 5.65 -4.67; Ir -4.09 -4.10 8.26; Ir 5.43 2.90 8.01; Ir -4.08 -4.49 -8.15; Ir 5.43 5.00 -6.98; Ir 2.72 -2.15 9.71; Ir -2.73 -2.15 9.71; Ir 1.36 4.38 -9.28; Ir -1.36 4.38 -9.28; Ir 5.43 5.49 6.99; Ir 5.43 0.37 8.94; Ir 1.36 4.83 9.27; Ir -1.36 4.83 9.27; Ir 1.35 2.30 10.31; Ir -1.36 2.30 10.31; Ir 0.00 1.63 -10.72; Ir 4.07 4.38 -9.28; Ir -5.44 -2.27 -9.34; Ir 2.72 1.63 -10.72; Ir -2.72 1.63 -10.72; Ir 4.08 4.83 9.28; Ir 4.07 2.30 10.31; Ir 1.36 -0.29 11.24; Ir -4.08 2.30 10.31; Ir -1.36 -0.29 11.24; Ir -5.44 -2.16 9.70; Ir -6.80 -4.11 8.26; Ir 0.00 -5.04 -10.30; Ir 0.00 -4.78 10.44; Ir -6.80 -4.49 -8.15; Ir 2.72 -5.04 -10.30; Ir -2.72 -5.04 -10.30; Ir 2.72 -4.78 10.44; Ir -2.73 -4.78 10.44; Ir 1.36 -2.92 -11.47; Ir -1.36 -2.92 -11.47; Ir 4.07 -0.29 11.24; Ir -4.08 -0.29 11.24; Ir 5.43 1.63 -10.72; Ir 6.79 4.38 -9.28; Ir 0.00 4.21 11.63; Ir 6.79 4.83 9.28; Ir -4.08 -2.92 -11.47; Ir 2.72 4.21 11.63; Ir -2.72 4.21 11.63; Ir -5.44 -5.04 -10.30; Ir -5.44 -4.78 10.44; Ir 5.43 4.21 11.63; Ir -6.80 -2.92 -11.47"}, "run_times": ["relaxations with the learned potential PET-MAD, which propose the guest's sites, 3 runs (108 to 200 atoms): 124 to 503 s each on 16 vCPUs (AMD EPYC, Intel Xeon).", "r²SCAN relaxation, 4 runs (108 to 109 atoms): 135 to 520 s each on 8 vCPUs (AMD EPYC).", "r²SCAN single point, with a search for lower electronic states, in the DFT code, 2 runs (108 atoms): 302 to 308 s each on 16 vCPUs (AMD EPYC).", "PBEsol stresses of the perfect crystal, for its lattice, in the DFT code (1 atoms): 5 s on 16 vCPUs (AMD EPYC).", "PBEsol single point, with a search for lower electronic states, in the DFT code, 2 runs (108 atoms): 139 to 169 s each on 8 vCPUs (AMD EPYC).", "RPBE stresses of the perfect crystal, for its lattice, in the DFT code (1 atoms): 5 s on 16 vCPUs (AMD EPYC).", "RPBE single point, with a search for lower electronic states, in the DFT code, 2 runs (108 atoms): 145 to 184 s each on 8 vCPUs (AMD EPYC).", "r²SCAN relaxation, 10 runs (200 to 201 atoms): 14 to 43 s each on one H200.", "r²SCAN relaxation, 8 runs (200 atoms): 882 to 1,528 s each on 16 vCPUs (AMD EPYC).", "r²SCAN single point, with a search for lower electronic states, in the DFT code, 11 runs (200 to 201 atoms): 70 to 143 s each on one H200.", "PBEsol single point, with a search for lower electronic states, in the DFT code, 5 runs (200 to 201 atoms): 32 to 59 s each on one H200.", "RPBE single point, with a search for lower electronic states, in the DFT code, 5 runs (200 to 201 atoms): 35 to 55 s each on one H200."]}